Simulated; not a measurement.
{"property": "energy of slip along a plane", "host": "Hf", "host_structure": "hcp", "slip": "slip by 1/3[-1 2 -1 0] on (1 0 -1 0)", "condition": "−2% of biaxial strain", "series": ["The slip by 1/3[-1 2 -1 0] on (1 0 -1 0) in hcp Hf, by biaxial strain"], "definition": "It's the generalised stacking-fault energy: the excess over the perfect crystal, for each unit of area, as the crystal above a plane slips on that below. Its highest value is the unstable fault energy, and isn't a dislocation's Peierls barrier. On the straight path the atoms and the cell relax only along the normal. Its second half mirrors its first. No atom relaxes along the vector, and the plane keeps its smallest cell, so a lower route may exist. The strain lies in the fault's plane, and the crystal is free along the normal.", "method": "r²SCAN, with plane waves and PAW, in a leaning periodic cell of 16 atoms with no vacuum, and one slip plane in its 23 Å. The learned potential PET-MAD mapped 121 shifts, up to 1.1 Å to either side of the straight path, in the unstrained neutral crystal. It found no route over 4% lower, and r²SCAN's top fell by under 2% when it was shaken and freed sideways. The plane waves faded out smoothly about a cutoff of 330 eV, with Gaussian smearing of 0.2 eV, and energies are taken to zero width. It was relaxed on 15×9×2 k-points, and its energy is on 27×18×4. The DFT code's search for lower electronic states ran on each final structure, and included magnetic ones. PBEsol, RPBE and LDA repeated the highest points as single points on r²SCAN's structures, at 300, 300 and 300 eV. The structures were scaled by 0.989 for PBEsol, 1.012 for RPBE and 0.977 for LDA, which brings the pure host to that functional's own volume. There is no spin–orbit coupling, and no vibration or temperature. Neighbours are listed out to 3.81 Å, or to 1.22 times the nearest one's distance if that is more.", "known_errors": "The energy of slip hasn't been checked against measurements. Cells half as long again moved six curves' tops by 0.3% on average. A search on a wider grid, with about four times the points, found no lower unbroken path for any of 20 curves drawn at random. The effect of strain or of carriers hasn't been checked against measurements.", "geometry_r2SCAN": {"vector_in_the_printed_cells_ang": [-3.134, 0.0, 0.0], "its_length_ang": 3.134, "gap_between_the_atomic_planes_ang": 1.823}, "straight_path": {"highest_energy_mJ_per_m2": {"r2SCAN": 284, "PBEsol": 231, "RPBE": 258, "LDA": 200}, "agreement": "The methods agree on the sign. They span 84, or 35% of their mean size.", "its_share_of_the_vector": 0.33, "steepest_slope_r2SCAN_GPa": 3.81, "curve_r2SCAN": {"share_of_the_vector": [0.083, 0.167, 0.25, 0.333, 0.417, 0.5], "energy_mJ_per_m2": [56.5, 152, 229, 284, 256, 218], "restoring_stress_GPa": [3.52, 3.3, 2.84, 0.37, -2.01, 0.0], "expansion_along_the_normal_ang": [0.02, 0.07, 0.12, 0.17, 0.21, 0.23], "shortest_distance_across_the_plane_ang": ["Hf–Hf 3.09", "Hf–Hf 3.08", "Hf–Hf 3.05", "Hf–Hf 3.02", "Hf–Hf 2.98", "Hf–Hf 2.96"]}, "at_the_highest_point_r2SCAN": {"on_the_coarser_mesh_mJ_per_m2": 282, "nearest_inequivalent_atoms": [{"element": "Hf", "height_ang": -4.83, "neighbours_ang": "2 Hf at 3.046, 4 Hf at 3.108, 2 Hf at 3.135, 2 Hf at 3.180, 2 Hf at 3.199"}, {"element": "Hf", "height_ang": -3.79, "neighbours_ang": "2 Hf at 3.016, 4 Hf at 3.108, 2 Hf at 3.135, 2 Hf at 3.226, 2 Hf at 3.274"}, {"element": "Hf", "height_ang": -2.06, "neighbours_ang": "3 Hf at 3.016, 2 Hf at 3.135, 4 Hf at 3.145, 2 Hf at 3.180"}, {"element": "Hf", "height_ang": -0.91, "neighbours_ang": "1 Hf at 3.016, 2 Hf at 3.135, 4 Hf at 3.145, 2 Hf at 3.244, 2 Hf at 3.274, 2 Hf at 3.715"}], "cell_ang": [[3.135, 0.0, 0.0], [0.0, 4.946, 0.0], [-1.045, 0.0, 22.68]], "atoms_ang": ["Hf 0.000 3.710 0.829", "Hf 1.567 1.237 1.830", "Hf 1.567 3.710 3.641", "Hf 0.000 1.237 4.651", "Hf 0.000 3.710 6.430", "Hf 1.567 1.237 7.471", "Hf 1.567 3.710 9.197", "Hf 0.000 1.237 10.346", "Hf 2.090 3.710 12.167", "Hf 0.523 1.237 13.316", "Hf 0.523 3.710 15.042", "Hf 2.090 1.237 16.084", "Hf 2.090 3.710 17.862", "Hf 0.523 1.237 18.872", "Hf 0.523 3.710 20.683", "Hf 2.090 1.237 21.684"]}}, "perfect_crystal_r2SCAN": {"space_group": "P6_3/mmc (194)", "unstrained_cell_to_which_the_indices_refer": {"a_ang": 3.198, "b_ang": 3.198, "c_ang": 5.047, "alpha": 90.0, "beta": 90.0, "gamma": 120.0}, "bulk_modulus_at_fixed_shape_and_sites_GPa": 110, "stress_xx_yy_zz_GPa_tension_positive": [-4.2, -4.5, 0.0], "atoms": [{"element": "Hf", "neighbours_ang": "2 Hf at 3.072, 4 Hf at 3.091, 2 Hf at 3.135, 4 Hf at 3.221"}]}, "run_times": ["r²SCAN relaxation of the perfect crystal, in the DFT code (2 atoms): 20 s on 8 vCPUs (AMD EPYC).", "a search of paths of slip on the learned potential PET-MAD (10 atoms): 21 s on 16 vCPUs (AMD EPYC).", "r²SCAN single points of the perfect crystal, in the DFT code (16 atoms): 320 s on 8 vCPUs (Intel Xeon).", "r²SCAN relaxations and single points along a slip, in the DFT code (16 atoms): 2,609 s on 16 vCPUs (Intel Xeon 6975P-C).", "r²SCAN relaxations and single points along a slip, in the DFT code, in which at least one calculation stopped for want of memory (16 atoms): 818 s on 16 vCPUs (AMD EPYC 9755).", "PBEsol search for the perfect crystal's volume, in the DFT code (2 atoms): 12 s on 8 vCPUs (Intel Xeon).", "PBEsol single points on r²SCAN's structures, in the DFT code (16 atoms): 329 s on 16 vCPUs (AMD EPYC 9755).", "RPBE search for the perfect crystal's volume, in the DFT code (2 atoms): 15 s on 8 vCPUs (Intel Xeon).", "RPBE single points on r²SCAN's structures, in the DFT code (16 atoms): 403 s on 16 vCPUs (AMD EPYC 9755).", "LDA search for the perfect crystal's volume, in the DFT code (2 atoms): 11 s on 8 vCPUs (Intel Xeon).", "LDA single points on r²SCAN's structures, in the DFT code (16 atoms): 228 s on 16 vCPUs (Intel Xeon 6975P-C)."]}